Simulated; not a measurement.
{"material": "F-43m AlP(110) on P31c Si₃N₄(10-10)", "family": "junctions of semiconductors and insulators", "design": {"substrate": "Si3N4 P31c", "film": "AlP", "fit": 1}, "method": "One abrupt interface between two stoichiometric slabs in vacuum, at 0 K, with the film strained to the substrate. Indices are on the axes of each space group's standard setting. Each crystal was relaxed beforehand in r²SCAN+rVV10 in VASP. The learned potential PET-MAD ranked its faces and endings, and with D3 chose the arrangement, and but for magnetic metals and some other magnets set the film's thinning and inner displacements and each slab's far face, which DFT holds as they are. r²SCAN+rVV10 in our DFT code (PAW, 480 eV, dipole correction) relaxed up to 6 Å on each side of the interface, and the same atoms of each slab alone, for up to three pairs of endings. The values are those of the pair with the highest work of separation less the cost of its two cuts, which is the potential's less what the bare slabs gain in DFT. Band edges are those of the unstrained bulk crystals in HSE06, plus any spin–orbit shift from r²SCAN in VASP, lined up by the atoms' potentials in each slab's middle, and followed to the interface along any field there.", "check_against_measurements": {"summary": "The valence offsets were compared with published measurements on 103 pairs, whatever face was measured, and the conduction offsets on 40, many of them derived from measured gaps. They were 0.91 and 0.93 eV off (root mean square). Half of the valence offsets were within 0.38 eV, but 19 missed by over 1 eV, and the worst by 3.9 eV. Sorted afterwards, those with a face that is said to be made neutral by a partly filled plane, or with a warning of a field, did no better than predicting no change, and those with a gap of over 6 eV were about 1.2 eV off. The work and the dipole are unchecked. About a fifth of the library was added after this comparison: most of its magnets, ordered alloys and semimetals, every crystal of over 24 atoms, and those with Pr, Nd or a noble gas.", "properties": {"valence offset": {"bar": "missed, with a mean error in a change of 0.92 eV, against a bar of 0.35 and 1.76 for predicting no change", "least_change_taken_as_resolved": "0.95 eV"}, "conduction offset": {"bar": "missed, with a mean error in a change of 0.70 eV, against a bar of 0.35 and 1.42 for predicting no change", "least_change_taken_as_resolved": "0.95 eV"}}}, "known_limit": "Our DFT code often warns that a k-mesh, which is shifted off Γ, lacks the crystal's symmetry. For 107 bulk crystals with that warning, the HSE06 gaps were within 0.1 eV of VASP's. Its effect on the slabs is untested.", "warnings": ["Only those faces of Si₃N₄ that have small cells were tried, so it may have one of lower energy.", "Nothing tests how far the two crystals would react in time, or whether this interface could be grown. Other faces, endings or oxygen contents can give very different values."], "caution": "Some of these results are doubtful; see the notes after them.", "substrate": {"formula": "Si3N4", "space_group": "P31c", "lattice_lengths_A": [7.744, 7.744, 5.614], "face": "(10-10)", "cells_in_the_ending": 1, "outer_planes_before_relaxing": "Si, SiN at 0.7 Å, N₄ at 1.2 Å, Si at 1.7 Å (the cut goes through a plane of Si₂, and leaves it partly filled, with Si)", "on_the_relaxed_bare_face": "each element's outermost atom lies at a depth of 0.0 Å for Si and 0.1 Å for N", "hse06_gap_eV": 6.14, "r2scan_rvv10_gap_without_spin_orbit_coupling_eV": 5.31, "spin_orbit_coupling_included": false, "bare_ionisation_energy_eV": 6.66, "bare_electron_affinity_eV": 0.52}, "film": {"formula": "AlP", "space_group": "F-43m", "lattice_lengths_A": [5.464, 5.464, 5.464], "face": "(110)", "cells_in_the_ending": 1, "outer_planes_before_relaxing": "AlP, AlP at 1.9 Å", "on_the_relaxed_bare_face": "each element's outermost atom lies at a depth of 0.0 Å for P and 0.6 Å for Al", "note": "The lattice lengths are the unstrained crystal's, and the bare levels the strained film's.", "hse06_gap_eV": 2.27, "r2scan_rvv10_gap_without_spin_orbit_coupling_eV": 1.86, "spin_orbit_coupling_included": false, "bare_ionisation_energy_eV": 6.37, "bare_electron_affinity_eV": 4.11}, "fit": "2 cells of AlP(110) on 1 of Si₃N₄(10-10), with [001] along [0001], in 43.5 Å² and 124 atoms; the film is strained by +2.8% and +0.2% in the plane and −0.9% along its normal", "values": {"valence_offset_eV": 1.3, "conduction_offset_eV": -2.58, "work_of_separation_J_per_m2": 1.84, "shortest_distance_across_A": 1.88, "interface_dipole_eV": 1.01, "alignment": "straddling (type I), with the lower conduction edge in AlP and the higher valence edge in AlP"}, "standard_errors": {}, "definitions": {"valence_offset_eV": "The film's valence edge less the substrate's.", "conduction_offset_eV": "The film's conduction edge less the substrate's.", "work_of_separation_J_per_m2": "The energy to part the interface into two relaxed slabs, with the film still strained.", "shortest_distance_across_A": "The shortest distance between an atom of the substrate and one of the film.", "interface_dipole_eV": "How far joining raises the film's levels against the substrate's, from where a common vacuum level puts them."}, "search": ["the learned potential PET-MAD, with D3's dispersion, relaxed 32 placings of 2 pairs of endings, and has a work of separation of 1.87 J/m² for this one", "Si₃N₄ ends, before relaxing and in one cell of its face, in Si, SiN at 0.7 Å, N₄ at 1.2 Å, Si at 1.7 Å (the cut goes through a plane of Si₂, and leaves it partly filled, with Si)", "AlP ends, before relaxing and in one cell of its face, in AlP, AlP at 1.9 Å"], "other_endings": ["in the same DFT with Si₃N₄ ending in N₂, Si₂N at 0.5 Å, Si at 1.1 Å, Si at 1.7 Å (the cut goes through a plane of N₄, and leaves it partly filled, with N₂), which ranks 0.08 J/m² behind: valence offset +1.17 eV, conduction offset −2.71 eV, dipole −0.89 eV and work of separation 2.00 J/m², with a bare ionisation energy of 8.44 eV for Si₃N₄ and Al–N nearest across (its joined cell's furthest atom, of N, moved 0.62 Å; less sure, for a rearranged bare slab)"], "bonding": "shortest distance across 1.88 Å (Al–N, the film's atom first); contacts within 1.17 times their covalent radii and 0.7 Å of both atoms' shortest: Al–N 6.9 per nm² at 1.88–2.07 Å, P–Si 4.6 per nm² at 2.21–2.34 Å, Al–Si 2.3 per nm² at 2.58 Å", "structure": {"cell_A": [[5.614, 0.0, 0.0], [0.0, 7.744, 0.0], [0.0, 0.0, 51.2]], "symbols": "Si Si N N N N N Si Si Si Si N N N N N N Si Si Si Si N N N N N Si Si Si Si N N N N N Si Si Si Si N N N N N N Si Si Si Si N N N N N Si Si Si Si N N N N N Si Si Si Si N N N N N N Si Si Si Si N N N N N Si Si Al P Al P Al P Al P Al P Al P Al P Al P Al P Al P Al P Al P Al P Al P Al P Al P Al P Al P Al P Al P", "substrate_atoms": 84, "positions_from_the_learned_potential_A": [[5.57, 0.75, 6.53], [2.64, 2.34, 7.16], [1.6, 1.05, 6.68], [4.28, 1.63, 7.01], [2.19, 3.83, 6.81], [0.08, 6.88, 7.03], [2.95, 6.31, 7.38], [1.68, 7.31, 7.64], [4.45, 6.42, 8.15], [4.41, 1.58, 8.82], [2.66, 4.72, 8.13], [4.35, 4.86, 8.82], [2.89, 2.3, 8.98], [1.59, 7.73, 9.31], [4.46, 7.7, 9.32], [0.17, 2.43, 9.31], [1.47, 4.97, 9.44], [5.58, 4.11, 9.75], [1.6, 1.61, 9.84], [1.62, 6.41, 10.39], [4.44, 7.4, 10.99], [0.22, 6.51, 11.41], [3.02, 6.5, 11.39], [5.3, 3.87, 11.48], [1.53, 1.69, 11.56], [4.34, 1.16, 11.86], [5.61, 2.3, 12.13], [5.61, 5.22, 12.52], [2.81, 1.35, 12.68], [2.81, 6.17, 13.07], [1.53, 5.03, 13.34], [4.34, 5.56, 13.64], [2.49, 7.74, 13.72], [0.22, 2.66, 13.82], [3.02, 2.63, 13.84], [1.64, 3.56, 14.25], [4.45, 2.56, 14.83], [4.45, 5.5, 15.38], [2.81, 0.22, 15.4], [4.34, 1.03, 15.65], [3.02, 6.32, 15.93], [1.64, 3.87, 15.95], [4.45, 3.87, 15.95], [0.22, 6.32, 15.98], [1.53, 1.03, 16.26], [5.61, 0.22, 16.5], [1.64, 5.5, 16.53], [1.64, 2.56, 17.08], [4.45, 3.56, 17.65], [0.22, 2.63, 18.07], [3.02, 2.66, 18.09], [5.3, 0.0, 18.19], [1.53, 5.56, 18.27], [4.34, 5.03, 18.57], [5.61, 6.17, 18.84], [5.61, 1.35, 19.22], [2.81, 5.22, 19.39], [2.81, 2.3, 19.77], [1.53, 1.16, 20.04], [4.33, 1.68, 20.35], [2.49, 3.87, 20.43], [0.22, 6.53, 20.53], [3.04, 6.5, 20.54], [1.65, 7.42, 20.92], [4.46, 6.45, 21.56], [4.46, 1.65, 22.07], [2.82, 4.09, 22.12], [4.34, 4.93, 22.38], [3.03, 2.45, 22.66], [1.64, 7.72, 22.6], [4.48, 0.04, 22.7], [0.23, 2.49, 22.64], [1.57, 4.88, 23.0], [0.0, 4.12, 23.25], [1.62, 1.6, 23.15], [1.62, 6.43, 23.76], [4.51, 7.39, 24.4], [0.21, 6.41, 24.72], [2.94, 6.82, 24.81], [5.26, 3.82, 24.91], [1.46, 1.5, 24.87], [4.34, 0.99, 25.7], [0.09, 2.33, 25.56], [2.5, 0.45, 25.79], [2.71, 6.9, 44.07], [3.82, 4.97, 44.67], [5.11, 4.96, 42.68], [0.89, 6.9, 42.6], [2.31, 6.9, 40.68], [3.72, 4.97, 40.71], [5.11, 4.97, 38.79], [0.89, 6.9, 38.79], [2.3, 6.9, 36.87], [3.69, 4.97, 36.87], [5.11, 4.97, 34.96], [0.89, 6.9, 34.96], [2.3, 6.9, 33.04], [3.69, 4.97, 33.04], [5.03, 4.95, 31.05], [0.83, 6.88, 31.18], [2.39, 6.81, 29.42], [3.79, 5.01, 29.03], [0.16, 5.13, 26.16], [1.22, 7.11, 27.41], [2.71, 3.03, 44.07], [3.82, 1.09, 44.67], [5.11, 1.09, 42.68], [0.89, 3.03, 42.6], [2.31, 3.03, 40.68], [3.72, 1.1, 40.71], [5.11, 1.09, 38.79], [0.89, 3.03, 38.79], [2.3, 3.03, 36.87], [3.69, 1.09, 36.87], [5.11, 1.09, 34.96], [0.89, 3.03, 34.96], [2.3, 3.03, 33.04], [3.69, 1.09, 33.04], [5.17, 1.13, 31.18], [0.92, 3.07, 31.12], [2.38, 3.13, 29.22], [3.62, 1.08, 29.37], [5.08, 0.93, 27.61], [0.61, 3.08, 27.58]], "relaxed_positions_A": [[5.57, 0.75, 6.53], [2.64, 2.34, 7.16], [1.6, 1.05, 6.68], [4.28, 1.63, 7.01], [2.19, 3.83, 6.81], [0.08, 6.88, 7.03], [2.95, 6.31, 7.38], [1.68, 7.31, 7.64], [4.45, 6.42, 8.15], [4.41, 1.58, 8.82], [2.66, 4.72, 8.13], [4.35, 4.86, 8.82], [2.89, 2.3, 8.98], [1.59, 7.73, 9.31], [4.46, 7.7, 9.32], [0.17, 2.43, 9.31], [1.47, 4.97, 9.44], [5.58, 4.11, 9.75], [1.6, 1.61, 9.84], [1.62, 6.41, 10.39], [4.44, 7.4, 10.99], [0.22, 6.51, 11.41], [3.02, 6.5, 11.39], [5.3, 3.87, 11.48], [1.53, 1.69, 11.56], [4.34, 1.16, 11.86], [5.61, 2.3, 12.13], [5.61, 5.22, 12.52], [2.81, 1.35, 12.68], [2.81, 6.17, 13.07], [1.53, 5.03, 13.34], [4.34, 5.56, 13.64], [2.49, 7.74, 13.72], [0.22, 2.66, 13.82], [3.02, 2.63, 13.84], [1.64, 3.56, 14.25], [4.45, 2.56, 14.83], [4.45, 5.5, 15.38], [2.81, 0.22, 15.4], [4.34, 1.03, 15.65], [3.02, 6.32, 15.93], [1.64, 3.87, 15.95], [4.45, 3.87, 15.95], [0.22, 6.32, 15.98], [1.53, 1.03, 16.26], [5.61, 0.22, 16.5], [1.64, 5.5, 16.53], [1.64, 2.56, 17.08], [4.45, 3.56, 17.65], [0.22, 2.63, 18.07], [3.02, 2.66, 18.09], [5.3, 0.0, 18.19], [1.53, 5.56, 18.27], [4.34, 5.03, 18.57], [5.61, 6.17, 18.84], [5.61, 1.35, 19.22], [2.81, 5.22, 19.39], [2.81, 2.3, 19.77], [1.53, 1.16, 20.04], [4.33, 1.68, 20.35], [2.5, 3.87, 20.43], [0.21, 6.53, 20.53], [3.04, 6.5, 20.54], [1.64, 7.42, 20.93], [4.45, 6.45, 21.56], [4.46, 1.64, 22.08], [2.82, 4.09, 22.12], [4.34, 4.92, 22.38], [3.03, 2.45, 22.65], [1.63, 7.72, 22.61], [4.48, 0.04, 22.7], [0.23, 2.49, 22.65], [1.57, 4.89, 23.0], [0.0, 4.12, 23.26], [1.62, 1.6, 23.16], [1.62, 6.43, 23.77], [4.5, 7.38, 24.41], [0.2, 6.4, 24.72], [2.93, 6.82, 24.83], [5.27, 3.83, 24.91], [1.47, 1.51, 24.89], [4.35, 0.99, 25.71], [0.1, 2.34, 25.57], [2.51, 0.46, 25.81], [2.71, 6.92, 44.1], [3.83, 4.98, 44.7], [5.11, 4.98, 42.71], [0.89, 6.92, 42.63], [2.32, 6.92, 40.71], [3.72, 4.99, 40.74], [5.11, 4.99, 38.82], [0.89, 6.92, 38.82], [2.3, 6.92, 36.9], [3.7, 4.99, 36.9], [5.11, 4.99, 34.99], [0.89, 6.92, 34.99], [2.3, 6.92, 33.07], [3.7, 4.99, 33.08], [5.04, 4.96, 31.07], [0.83, 6.89, 31.21], [2.37, 6.82, 29.45], [3.79, 5.03, 29.03], [0.14, 5.14, 26.18], [1.21, 7.12, 27.43], [2.71, 3.05, 44.1], [3.83, 1.11, 44.7], [5.11, 1.11, 42.71], [0.89, 3.05, 42.63], [2.32, 3.05, 40.71], [3.72, 1.12, 40.74], [5.11, 1.11, 38.82], [0.89, 3.05, 38.82], [2.3, 3.05, 36.9], [3.7, 1.11, 36.9], [5.11, 1.11, 34.99], [0.89, 3.05, 34.99], [2.3, 3.05, 33.07], [3.7, 1.11, 33.08], [5.17, 1.15, 31.21], [0.92, 3.09, 31.14], [2.38, 3.13, 29.24], [3.62, 1.09, 29.39], [5.08, 0.94, 27.64], [0.61, 3.08, 27.59]], "largest_force_eV_per_A": 0.063}, "notes_on_the_results": {"warnings": ["Alone, the slab of Si₃N₄ has states deep in its gap, as a face that isn't fully reconstructed does. Its bare levels, the dipole and the work may therefore be far from a real surface's, and so may the line-up where the crystals hardly bond.", "The joined cell has rearranged, moving an atom of Al in AlP by 1.3 Å, and another search could end elsewhere."]}, "run_times": ["structure search with the learned potential PET-MAD and D3 (124 atoms): 485 s on 16 vCPUs (AMD EPYC).", "r²SCAN+rVV10 potentials and edges of a bulk crystal in our DFT code, 2 runs (2 to 28 atoms): 8 to 12 s each on 16 vCPUs (AMD EPYC).", "HSE06 band edges of a bulk crystal in our DFT code, 2 runs (2 to 28 atoms): 4 to 12 s each on 16 vCPUs (AMD EPYC).", "r²SCAN+rVV10 relaxation of a slab in our DFT code, 5 runs (40 to 124 atoms): 39 to 131 s each on 16 vCPUs (AMD EPYC).", "r²SCAN+rVV10 single point of a slab in our DFT code, 5 runs (40 to 124 atoms): 10 to 74 s each on 16 vCPUs (AMD EPYC, Intel Xeon)."]}